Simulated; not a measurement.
{"property": "nucleation of a metal on a surface: a small cluster, flat against heaped", "metal": "Mo", "atoms": 6, "substrate": "bare α-Al₂O₃(0001)", "series": ["Mo clusters on bare α-Al₂O₃(0001), by the number of atoms", "Clusters of 6 atoms on bare α-Al₂O₃(0001), by the metal", "Clusters of 6 Mo atoms, by the substrate"], "slab": "The slab was cut from the bulk crystal, with 4 Al–O₃–Al layers, of which the lowest is held. Its back is bare and relaxed. Its cell has 140 atoms.", "method": "Plane-wave PAW DFT, with a dipole correction, a 2×2 k-mesh and 0.03 eV of Gaussian smearing, from which the energies are extrapolated to none. r²SCAN+rVV10 (cutoff 570 eV) chose the structures. PBEsol (510 eV) and rev-vdW-DF2 (510 eV) relaxed those again wherever they give a value, with no wider search. All are on r²SCAN+rVV10's lattice. HSE06+D3(BJ) (510 eV) gives single points on r²SCAN+rVV10's structures. In the DFT code each final energy had a search for lower electronic states with collinear spins, which doesn't try every magnetic order. There is no spin–orbit, zero-point or thermal term, and no vibrations were calculated. The free atom is in each method's lowest state, which needn't be the real atom's.", "search": "The learned potentials PET-MAD-S v1.6.0 and PET-OMat-S v1.0.0 (with D3) and a third one relaxed 570 random, grown and altered starts, and any that split or came within 4.3 Å of its periodic image was dropped. r²SCAN+rVV10 at 450 eV on a 1×1 k-mesh shifted off Γ began to relax 22 of their low structures, and went on with 7, of which 3 had the full settings. A potential also chose some of the relaxations' steps, but every structure here ends on DFT's own forces (at most 0.06 eV/Å, or 0.08 in the other relaxed methods).", "definitions": "A cluster is heaped if an atom sits on top of others, or stands over 1.2 Å above one and clearly further from the slab, so an upright one counts. Any other is called flat, and can be tilted, puckered or even three-dimensional. Either may be a saddle. One under which a bond of the slab has parted counts apart, as reacted. Reactions, alloying and defects weren't searched for. But for their difference, the energies are of the lower of flat and heaped, and a positive binding is a gain.", "known_errors": "This method missed our own marks against measurements. In r²SCAN+rVV10, dimers' binding on metals had a median error of 47% (0.09 eV; always guessing the measured median gives 34%), too strong in 6 of 14, with the right sign in 10 of 11 changes over 0.1 eV. Lone atoms' binding, nearly all on metals, had a median error of 26% (0.53 eV; always guessing the measured median gives 15%), too strong in 21 of 26, with the right sign in 48 of 62 changes over 0.1 eV. Whether the flat cluster of six is the lower gave the observed wetting in 50 of 59 pairs, and wrongly said 'wets' in 9 and 'does not wet' in 0, while guessing that metals alone are wetted gets 50. No nitride, silica or passivated face was among these. A search of twice the effort from another seed, on 25 random pairs of this sort, ended over 0.1 eV lower for 8 of 129 structures and as much higher for 1 (by at most 1.2 eV, or 11% of that one's binding against free atoms). It found 6 forms that the first hadn't, and missed 3. With a denser mesh (and a metal one layer thicker) or a wider sheet, the binding per atom of 12 clusters of four against free atoms moved by at most 0.09 eV (2%). Heaped less flat moved by at most 0.11 eV (10% of its mean size), but for one case whose new search missed the lowest heap, by 2.0 eV.", "doubts": ["Some of these results are doubtful; see the notes after them."], "note": "Its flat form's atoms differ in height by 1.6 Å, so that form isn't a level layer.", "energies_eV": {"heaped less flat, for the whole cluster (positive if flat is lower)": {"r²SCAN+rVV10": -0.12, "PBEsol": -0.18, "rev-vdW-DF2": -0.16, "HSE06+D3(BJ)": 0.24}, "binding per atom, against lone adatoms": {"r²SCAN+rVV10": 2.37, "PBEsol": 3.19, "rev-vdW-DF2": 2.95, "HSE06+D3(BJ)": 2.2}, "binding of the last atom, against a lone adatom": {"r²SCAN+rVV10": 3.04, "PBEsol": 4.02, "rev-vdW-DF2": 3.66}, "energy per atom over the bulk metal": {"r²SCAN+rVV10": 2.33, "PBEsol": 2.34, "rev-vdW-DF2": 2.23}, "binding per atom, against free atoms": {"r²SCAN+rVV10": 3.65, "PBEsol": 4.78, "rev-vdW-DF2": 4.53, "HSE06+D3(BJ)": 3.54}, "binding against two clusters, of 4 and 2 atoms": {"r²SCAN+rVV10": 3.4, "PBEsol": 4.01, "rev-vdW-DF2": 3.57, "HSE06+D3(BJ)": 3.04}, "binding against two clusters, of 3 and 3 atoms": {"r²SCAN+rVV10": 3.49, "PBEsol": 3.61, "rev-vdW-DF2": 3.3}}, "agreement_on_the_sign": {"heaped less flat, for the whole cluster (positive if flat is lower)": "the methods disagree", "binding per atom, against lone adatoms": "all 4 methods agree"}, "structures_in_r²SCAN+rVV10": {"surface_cell_ang": [[12.58, 0.0], [-6.29, 10.89]], "flat": {"shape": "three-dimensional", "raised_atoms": 0, "distances_between_neighbours_ang": [2.16, 2.33, 2.33, 2.35, 2.53, 2.54, 2.65, 2.77, 2.79, 2.83, 3.03], "each_atom's_nearest_in_the_slab_ang": ["O 2.25", "O 2.19, O 2.25, O 2.35", "O 2.14, O 2.33, O 2.39", "Al 2.81", "Al 2.70", "Al 2.74"], "heights_over_the_clean_slab's_highest_atom_but_H_ang": [2.0, 1.51, 1.55, 3.0, 3.06, 3.14], "largest_move_of_a_slab_atom_but_H_ang": 0.59, "bader_charge_e": 0.44, "atoms'_Hirshfeld_moments_muB": [0.1, 1.2, 0.0, -0.5, -0.3, -0.5], "moment_of_the_cell_muB": 0.0, "highest_filled_and_lowest_empty_level_on_the_mesh_from_the_vacuum_eV": [-3.6, -3.02], "binding_within_the_cluster_lifted_off_and_frozen_eV": 12.45, "binding_of_that_frozen_cluster_to_the_slab_eV": 9.36, "distance_to_its_periodic_image_ang": 8.1, "atoms_from_its_middle_ang": ["Mo -0.61 0.91 -0.37", "Mo 2.11 0.69 -0.87", "Mo -1.16 -2.03 -0.82", "Mo 0.67 -0.77 0.62", "Mo -2.13 -0.83 0.68", "Mo 1.12 2.03 0.76"], "nearest_slab_atoms_ang": ["O -1.43 -0.86 -2.59", "O 1.30 -0.24 -2.67", "O -0.60 1.74 -2.46", "O 2.11 2.18 -2.55", "O -2.27 -3.25 -2.47", "O 3.77 0.25 -2.48", "O 0.25 -2.83 -2.59", "Al -3.01 -0.23 -1.79", "Al 0.64 2.91 -1.79", "Al 1.53 -1.85 -1.82", "Al 2.39 0.74 -3.84", "Al -1.14 -2.31 -3.80", "Al -0.26 0.25 -3.46", "O -3.19 1.34 -2.53"]}, "heaped": {"shape": "three-dimensional", "raised_atoms": 3, "distances_between_neighbours_ang": [2.36, 2.37, 2.37, 2.41, 2.45, 2.46, 2.49, 2.5, 2.61, 2.63, 2.67, 2.74], "each_atom's_nearest_in_the_slab_ang": ["O 2.22", "Al 3.38", "O 2.15", "O 2.16", "Al 3.50", "Al 4.00"], "heights_over_the_clean_slab's_highest_atom_but_H_ang": [1.87, 3.63, 1.74, 1.79, 3.68, 4.05], "largest_move_of_a_slab_atom_but_H_ang": 0.45, "bader_charge_e": 0.64, "atoms'_Hirshfeld_moments_muB": [0.2, 0.2, 0.6, 0.4, 0.1, 0.3], "moment_of_the_cell_muB": 2.0, "highest_filled_and_lowest_empty_level_on_the_mesh_from_the_vacuum_eV": [-3.75, -3.14], "binding_within_the_cluster_lifted_off_and_frozen_eV": 14.52, "binding_of_that_frozen_cluster_to_the_slab_eV": 7.41, "distance_to_its_periodic_image_ang": 9.8, "atoms_from_its_middle_ang": ["Mo -0.86 1.27 -0.92", "Mo -1.47 -0.33 0.84", "Mo -0.47 -1.44 -1.05", "Mo 1.46 0.34 -1.00", "Mo 1.05 -1.03 0.89", "Mo 0.29 1.18 1.25"], "nearest_slab_atoms_ang": ["O -1.04 -0.97 -3.07", "O 1.65 -0.32 -3.04", "O -0.26 1.65 -3.03", "O 0.61 -2.95 -2.92", "Al -2.61 -0.39 -2.35", "Al 1.94 -1.97 -2.36", "Al 1.01 2.74 -2.36", "O -2.80 1.24 -2.93", "O 2.53 2.10 -2.92", "O -1.92 -3.36 -2.88", "Al 0.12 0.13 -3.95", "O -1.88 3.65 -2.89", "Al -0.77 -2.46 -4.19", "O 4.18 0.11 -2.91"]}}, "states_in_HSE06+D3(BJ)": {"flat": {"moment_of_the_cell_muB": 0.0, "highest_filled_and_lowest_empty_level_on_the_mesh_from_the_vacuum_eV": [-3.77, -2.69]}, "heaped": {"moment_of_the_cell_muB": 2.0, "highest_filled_and_lowest_empty_level_on_the_mesh_from_the_vacuum_eV": [-3.96, -2.82]}, "clean slab": {"band_edges_from_the_vacuum_on_a_3x3_mesh_through_Gamma_eV": [-7.36, -1.19]}, "D3's_part_of_heaped_less_flat_which_can_jump_with_coordination_eV": 0.39}, "lone_adatom": {"binding_against_the_free_atom_eV": {"r²SCAN+rVV10": 1.28, "PBEsol": 1.59, "rev-vdW-DF2": 1.58, "HSE06+D3(BJ)": 1.34}, "in_r²SCAN+rVV10": {"each_atom's_nearest_in_the_slab_ang": ["O 2.04, O 2.19"], "heights_over_the_clean_slab's_highest_atom_but_H_ang": [1.47], "largest_move_of_a_slab_atom_but_H_ang": 0.53, "bader_charge_e": 0.5, "atoms'_Hirshfeld_moments_muB": [3.5], "moment_of_the_cell_muB": 4.0, "highest_filled_and_lowest_empty_level_on_the_mesh_from_the_vacuum_eV": [-4.43, -2.96]}}, "free_atom's_unpaired_electrons": {"r²SCAN+rVV10": 6.0, "PBEsol": 6.0, "rev-vdW-DF2": 6.0, "HSE06+D3(BJ)": 6.0}, "bulk_metal_cohesive_energy_eV": {"r²SCAN+rVV10": 5.99, "PBEsol": 7.12, "rev-vdW-DF2": 6.76}, "clean_slab_in_r²SCAN+rVV10": {"band_edges_from_the_vacuum_on_a_3x3_mesh_through_Gamma_eV": [-6.64, -1.28]}, "other_runs": "Those of the lone adatom, the clean slab and the other references are in this pair's record of two atoms, and each smaller cluster's in its own.", "notes_on_the_results": {"doubts": ["The program questioned the state or energy of the heaped cluster of 5 in PBEsol (reoriented_spins) and the heaped cluster of 5 in rev-vdW-DF2 (reoriented_spins)."]}, "run_times": ["relaxations with a learned potential, and not DFT, 5 runs (146 atoms): 2 to 37 s each on one shared H100.", "search for a cluster's structures on the learned potential PET-MAD-S v1.6.0 (146 atoms): 1,417 s on 8 vCPUs (AMD EPYC).", "search for a cluster's structures on the learned potential PET-OMat-S v1.0.0 (146 atoms): 1,763 s on 8 vCPUs (AMD EPYC).", "r²SCAN+rVV10 points of a first look at a cluster, in the DFT code, 10 runs (146 atoms): 200 to 532 s each on 8 vCPUs (AMD EPYC, Intel Xeon).", "r²SCAN+rVV10 points of a first look at a cluster (first steps chosen on PET-OMat-S v1.0.0, corrected to them), in the DFT code, 5 runs (146 atoms): 241 to 432 s each on 8 vCPUs (AMD EPYC).", "r²SCAN+rVV10 points of a first look at a cluster (first steps chosen on PET-MAD-S v1.6.0, corrected to them), in the DFT code, 7 runs (146 atoms): 284 to 525 s each on 8 vCPUs (AMD EPYC).", "r²SCAN+rVV10 points that relax a cluster, in the DFT code, 3 runs (146 atoms): 283 to 409 s each on 8 vCPUs (AMD EPYC).", "r²SCAN+rVV10 points that relax a cluster (first steps chosen on PET-MAD-S v1.6.0, corrected to them), in the DFT code, 3 runs (146 atoms): 97 to 210 s each on 8 vCPUs (AMD EPYC).", "r²SCAN+rVV10 points that relax a cluster (first steps chosen on PET-OMat-S v1.0.0, corrected to them), in the DFT code (146 atoms): 809 s on 8 vCPUs (AMD EPYC).", "r²SCAN+rVV10 points that relax a cluster, with the search for lower states (first steps chosen on PET-MAD-S v1.6.0, corrected to them), in the DFT code (146 atoms): 1,036 s on 16 vCPUs (AMD EPYC).", "r²SCAN+rVV10 points that relax a cluster, with the search for lower states, in the DFT code, 2 runs (146 atoms): 369 to 1,025 s each on 16 vCPUs (AMD EPYC).", "PBEsol points that relax a cluster, with the search for lower states (first steps chosen on PET-MAD-S v1.6.0, corrected to them), in the DFT code (146 atoms): 400 s on 16 vCPUs (AMD EPYC).", "rev-vdW-DF2 points that relax a cluster, with the search for lower states (first steps chosen on PET-MAD-S v1.6.0, corrected to them), in the DFT code (146 atoms): 778 s on 16 vCPUs (AMD EPYC).", "HSE06+D3(BJ) single point of a cluster on its slab, with the search for lower states, in the DFT code, 2 runs (146 atoms): 122 to 183 s each on one H200.", "r²SCAN+rVV10 single points of a cluster lifted off its slab, with the search for lower states, in the DFT code, 2 runs (6 atoms): 193 to 584 s each on 8 vCPUs (AMD EPYC).", "PBEsol points that relax a cluster, with the search for lower states, in the DFT code (146 atoms): 293 s on 16 vCPUs (AMD EPYC).", "rev-vdW-DF2 points that relax a cluster, with the search for lower states, in the DFT code (146 atoms): 271 s on 16 vCPUs (AMD EPYC)."]}